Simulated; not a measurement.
{"series": "Single impacts of Ar on amorphous SiO₂ with 2.1 OSiMe₃ and 2.1 OH per nm², along the normal, aimed at point 1 of an evenly scattered sequence", "what_changes": "the impact's energy", "about": "These values are gathered from the members' own records, and the series may have further members that aren't given here. A pair of members is compared in the methods that have both. The methods disagree on it if two put it in opposite orders, each by more than any stated margin, and it's otherwise too close to tell if one is within that margin. Signs are counted likewise. A percentage is null where the mean size is within the margin. Agreement between methods doesn't show that they're right.", "quantities": [{"quantity": "the greatest kinetic energy of any of the slab's atoms, in eV", "methods_and_checks": ["Each value is from one trajectory of a neutral atom into a slab at rest, by Born–Oppenheimer dynamics in VASP in the functional that is named. It hasn't been checked against measurements."], "members": [{"member": "25 eV", "note": "Its own record lists a doubt.", "r²SCAN": 6.67}, {"member": "50 eV", "note": "Its own record lists a doubt.", "r²SCAN": 13.46}]}, {"quantity": "the potential energy at the step with the greatest force on the projectile, in eV", "methods_and_checks": ["Single points in VASP on structures from one r²SCAN trajectory for each member, counted from the slab at rest and the projectile far away. All the methods share those structures, and what an impact leaves is partly chance, so their agreement doesn't make a jump between members a trend. No such energy has been checked against a measurement."], "members": [{"member": "25 eV", "note": "Its own record lists a doubt.", "r²SCAN": 6.9, "r²SCAN+rVV10": 6.74, "PBEsol": 6.5, "RPBE": 7.57, "HSE06": 6.96}, {"member": "50 eV", "note": "Its own record lists a doubt.", "r²SCAN": 11.69, "r²SCAN+rVV10": 11.52, "PBEsol": 11.07, "RPBE": 12.31}], "agreement": {"margin": 0.2, "all methods": {"on_each_member's_sign": {"agree": 2, "disagree": 0}, "on_each_pair's_order": {"agree": 1, "disagree": 0}}, "r²SCAN+rVV10 against r²SCAN": {"on_each_member's_sign": {"agree": 2, "disagree": 0}, "on_each_pair's_order": {"agree": 1, "disagree": 0}, "mean_difference": -0.165, "mean_absolute_difference_as_percent_of_the_mean_size": 1.8, "mean_absolute_difference_in_changes_between_members_as_percent_of_their_mean_size": 0.2}, "PBEsol against r²SCAN": {"on_each_member's_sign": {"agree": 2, "disagree": 0}, "on_each_pair's_order": {"agree": 1, "disagree": 0}, "mean_difference": -0.51, "mean_absolute_difference_as_percent_of_the_mean_size": 5.5, "mean_absolute_difference_in_changes_between_members_as_percent_of_their_mean_size": 4.6}, "RPBE against r²SCAN": {"on_each_member's_sign": {"agree": 2, "disagree": 0}, "on_each_pair's_order": {"agree": 1, "disagree": 0}, "mean_difference": 0.645, "mean_absolute_difference_as_percent_of_the_mean_size": 6.9, "mean_absolute_difference_in_changes_between_members_as_percent_of_their_mean_size": 1.0}}}]}